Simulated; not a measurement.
{"series": "Paramagnetic pairs with a vacancy of Hf in Hf₀.₅Zr₀.₅O₂ in hafnia's polar orthorhombic form, with Hf and Zr in alternate (001) planes, at the charge -3", "what_changes": "its partner (a small v is a vacancy)", "about": "These values are gathered from the members' own records, and the series may have further members that aren't given here. A pair of members is compared in the methods that have both. The methods disagree on it if two put it in opposite orders, each by more than any stated margin, and it's otherwise too close to tell if one is within that margin. Signs are counted likewise. A percentage is null where the mean size is within the margin. Agreement between methods doesn't show that they're right.", "quantities": [{"quantity": "the principal hyperfine coupling of ¹⁷⁷Hf, for the shell and along the axis where it's largest in HSE06, in MHz", "methods_and_checks": ["These are calculated by DFT in VASP, in HSE06, a dielectric-dependent PBE0, r²SCAN and PBEsol, all at HSE06's static structure, with no spin–orbit coupling. Even in the hybrids, a small isotropic part can be off by tens of per cent or more for that reason, as each record's tests on radicals show. Each cell has one k-point. For the same spin density a coupling goes as 1/S. Against measured couplings, HSE06's median error in size was 7% for nuclei other than transition-metal guests' own, which passed our check, and 39% for those, which missed it: d³ and d⁵ ions were too small, and the d⁷ and d⁸ ions of Co, Ni and Cu too large."], "members": [{"member": "W_Hf, S = 1/2", "note": "a small coupling of Zr is rough; the PAW file's error in its metal's a is large", "HSE06": 3.3, "DD-PBE0": 3.32, "r²SCAN": 3.15, "PBEsol": 2.81}, {"member": "v_O, S = 1/2", "note": "on site 2 of O's 4 kinds (2 Hf and 1 Zr at a mean 2.11 Å in the crystal); a small coupling of Zr is rough; the PAW file's error in its metal's a is large", "HSE06": 123.0, "DD-PBE0": 124.0, "r²SCAN": 126.0}]}, {"quantity": "the principal hyperfine coupling of ¹⁷O, for the shell and along the axis where it's largest in HSE06, in MHz", "methods_and_checks": ["These are calculated by DFT in VASP, in HSE06, a dielectric-dependent PBE0, r²SCAN and PBEsol, all at HSE06's static structure, with no spin–orbit coupling. Even in the hybrids, a small isotropic part can be off by tens of per cent or more for that reason, as each record's tests on radicals show. Each cell has one k-point. For the same spin density a coupling goes as 1/S. Against measured couplings, HSE06's median error in size was 7% for nuclei other than transition-metal guests' own, which passed our check, and 39% for those, which missed it: d³ and d⁵ ions were too small, and the d⁷ and d⁸ ions of Co, Ni and Cu too large."], "members": [{"member": "W_Hf, S = 1/2", "note": "a small coupling of Zr is rough; the PAW file's error in its metal's a is large", "HSE06": -26.9, "DD-PBE0": -26.1, "r²SCAN": -29.2, "PBEsol": -20.8}, {"member": "v_O, S = 1/2", "note": "on site 2 of O's 4 kinds (2 Hf and 1 Zr at a mean 2.11 Å in the crystal); a small coupling of Zr is rough; the PAW file's error in its metal's a is large", "HSE06": -25.8, "DD-PBE0": -25.5, "r²SCAN": -29.3, "PBEsol": -21.5}], "agreement": {"margin": 1.0, "all methods": {"on_each_member's_sign": {"agree": 2, "disagree": 0}, "on_each_pair's_order": {"agree": 0, "disagree": 0, "too_close_to_tell": 1}}, "DD-PBE0 against HSE06": {"on_each_member's_sign": {"agree": 2, "disagree": 0}, "on_each_pair's_order": {"agree": 0, "disagree": 0, "too_close_to_tell": 1}, "mean_difference": 0.55, "mean_absolute_difference_as_percent_of_the_mean_size": 2.1, "mean_absolute_difference_in_changes_between_members_as_percent_of_their_mean_size": 45.5}, "r²SCAN against HSE06": {"on_each_member's_sign": {"agree": 2, "disagree": 0}, "on_each_pair's_order": {"agree": 0, "disagree": 0, "too_close_to_tell": 1}, "mean_difference": -2.9, "mean_absolute_difference_as_percent_of_the_mean_size": 11.0, "mean_absolute_difference_in_changes_between_members_as_percent_of_their_mean_size": 109.1}, "PBEsol against HSE06": {"on_each_member's_sign": {"agree": 2, "disagree": 0}, "on_each_pair's_order": {"agree": 0, "disagree": 0, "too_close_to_tell": 1}, "mean_difference": 5.2, "mean_absolute_difference_as_percent_of_the_mean_size": 19.7, "mean_absolute_difference_in_changes_between_members_as_percent_of_their_mean_size": 163.6}}}, {"quantity": "the principal hyperfine coupling of ⁹¹Zr, for the shell and along the axis where it's largest in HSE06, in MHz", "methods_and_checks": ["These are calculated by DFT in VASP, in HSE06, a dielectric-dependent PBE0, r²SCAN and PBEsol, all at HSE06's static structure, with no spin–orbit coupling. Even in the hybrids, a small isotropic part can be off by tens of per cent or more for that reason, as each record's tests on radicals show. Each cell has one k-point. For the same spin density a coupling goes as 1/S. Against measured couplings, HSE06's median error in size was 7% for nuclei other than transition-metal guests' own, which passed our check, and 39% for those, which missed it: d³ and d⁵ ions were too small, and the d⁷ and d⁸ ions of Co, Ni and Cu too large."], "members": [{"member": "W_Hf, S = 1/2", "note": "a small coupling of Zr is rough; the PAW file's error in its metal's a is large", "HSE06": -8.52, "DD-PBE0": -8.91, "r²SCAN": -6.96, "PBEsol": -8.03}, {"member": "v_O, S = 1/2", "note": "on site 2 of O's 4 kinds (2 Hf and 1 Zr at a mean 2.11 Å in the crystal); a small coupling of Zr is rough; the PAW file's error in its metal's a is large", "HSE06": -150.0, "DD-PBE0": -141.0, "r²SCAN": -139.0, "PBEsol": -148.0}], "agreement": {"margin": 1.0, "all methods": {"on_each_member's_sign": {"agree": 2, "disagree": 0}, "on_each_pair's_order": {"agree": 1, "disagree": 0}}, "DD-PBE0 against HSE06": {"on_each_member's_sign": {"agree": 2, "disagree": 0}, "on_each_pair's_order": {"agree": 1, "disagree": 0}, "mean_difference": 4.3, "mean_absolute_difference_as_percent_of_the_mean_size": 5.9, "mean_absolute_difference_in_changes_between_members_as_percent_of_their_mean_size": 6.6}, "r²SCAN against HSE06": {"on_each_member's_sign": {"agree": 2, "disagree": 0}, "on_each_pair's_order": {"agree": 1, "disagree": 0}, "mean_difference": 6.28, "mean_absolute_difference_as_percent_of_the_mean_size": 7.9, "mean_absolute_difference_in_changes_between_members_as_percent_of_their_mean_size": 6.7}, "PBEsol against HSE06": {"on_each_member's_sign": {"agree": 2, "disagree": 0}, "on_each_pair's_order": {"agree": 1, "disagree": 0}, "mean_difference": 1.25, "mean_absolute_difference_as_percent_of_the_mean_size": 1.6, "mean_absolute_difference_in_changes_between_members_as_percent_of_their_mean_size": 1.1}}}]}